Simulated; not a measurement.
{"formula": "CmMoO4Cl", "space_group": "Pc", "property": "orbital make-up of the electronic states", "method": {"name": "r²SCAN, with Löwdin's projections of the states", "program": "our DFT code", "known_error": "In our tests on 61 crystals, our DFT code and VASP agreed within 0.05 eV on a centre and 1 point on a share nine times in ten, but another choice of orbitals often changes a share by 10 to 60% of itself, and typically moves a centre by 0.1 eV, or by 0.3 for an early metal's d and 0.7 for a metal's p."}, "notes": ["Our DFT code projects the states on free atoms' orbitals, made orthogonal by Löwdin's method, and our own script averages over energy, so counts and shares are approximate.", "A shell's centre is the mean energy of the middle 80% of its filled states, over all its element's atoms, and its marks are the means around their 10% and 90% points. Its count includes its share of the bonds, so a formally empty shell has one too.", "What a shell has below the lowest energy that is counted, as in the 2s bands of N, O and F, is left out, so its count can be short.", "Energies are from the valence-band top, and states are counted down to −12 eV. A shell may have gaps between its marks, so its centre is a mean and needn't be a level. Weight in a distant band can pull a mark far out, and the centre too.", "In reality the 5f states of Cm are much changed by spin–orbit coupling and by correlation, which are left out, so their figures are only a rough guide.", "The shares of the highest filled and the lowest empty state are means over any states that are degenerate with them. Those within 0.3 eV can differ, since a flatter band nearby can outweigh that state.", "The rest of the states lies in shells that aren't named, such as most elements' outer s, or in no orbital, as between the atoms. Most metals' empty p shells aren't projected on, so their neighbours' counts and shares take in part of that weight.", "The d shell of Cm is wide enough to take in part of the neighbours' states, so its weight in the filled states can be too high.", "The remaining notes are on the crystal's structure and ground state.", "Nearly all the compounds of Cm from which the hull is built are copies of like elements' compounds, so a missing competing phase is likelier than usual.", "The gap in r²SCAN is typically 20 to 30% too narrow, by our tests.", "With spin–orbit coupling a gap in r²SCAN is usually too narrow, so it needn't be nearer the real one than the gap without.", "r²SCAN can choose the wrong magnetic order, or give one to a crystal that really has none."], "values": {"filled_shells": {"Cm 6d": {"electrons_per_atom": 1.1, "centre_eV": -3.02, "lower_mark_eV": -5.0, "upper_mark_eV": -1.0}, "Cm 5f": {"electrons_per_atom": 7.1, "centre_eV": -1.0, "lower_mark_eV": -2.1, "upper_mark_eV": -0.4}, "Mo 4d": {"electrons_per_atom": 3.3, "centre_eV": -4.56, "lower_mark_eV": -5.6, "upper_mark_eV": -2.7}, "O 2p": {"electrons_per_atom": 4.7, "centre_eV": -2.8, "lower_mark_eV": -5.0, "upper_mark_eV": -0.9}, "Cl 3p": {"electrons_per_atom": 5.4, "centre_eV": -1.41, "lower_mark_eV": -2.8, "upper_mark_eV": -0.3}}, "shares_within_0.3_eV_of_the_valence_band_top_percent": {"Cl 3p": 63, "Cm 5f": 22, "O 2p": 12, "Cm 6d": 1, "the rest": 1}, "shares_within_0.3_eV_of_the_conduction_band_bottom_percent": {"Mo 4d": 59, "O 2p": 29, "Cm 5f": 4, "Cm 6d": 4, "the rest": 4}, "shares_of_the_highest_filled_state_percent": {"Cl 3p": 92, "Cm 5f": 5, "O 2p": 2, "Cm 6d": 1}, "shares_of_the_lowest_empty_state_percent": {"Mo 4d": 61, "O 2p": 28, "Cm 6d": 4, "Cm 5f": 4, "the rest": 2}}, "structure": {"cell": {"a": 9.47, "b": 5.832, "c": 7.791, "beta": 90.13}, "sites": [["Cm", "2a", 0, 0.0547, 0], ["Cm", "2a", 0.4191, 0.4447, 0.2486], ["Mo", "2a", 0.5651, 0.0031, 0.0294], ["Mo", "2a", 0.854, 0.4935, 0.7787], ["O", "2a", 0.4741, 0.2705, 0.5283], ["O", "2a", 0.4801, 0.2629, 0.9587], ["O", "2a", 0.5505, 0.0742, 0.2512], ["O", "2a", 0.6723, 0.4939, 0.7426], ["O", "2a", 0.7468, 0.0131, 0.4966], ["O", "2a", 0.8677, 0.4245, 0.001], ["O", "2a", 0.9389, 0.2289, 0.279], ["O", "2a", 0.9456, 0.238, 0.71], ["Cl", "2a", 0.1909, 0.4814, 0.9934], ["Cl", "2a", 0.2282, 0.0167, 0.2486]], "relaxed_in": "r²SCAN", "starting_structure": "a guess, made by putting other elements into another crystal's structure, with its cell estimated from like compounds, by learned potentials and a fit to DFT's volumes"}, "ground_state": {"method": "r²SCAN", "program": "our DFT code", "energy_above_hull_meV_per_atom": 0, "magnetic_order": "antiferromagnetic"}, "run_times": {"this_property": ["Our DFT code, r²SCAN single point with density of states (28 atoms, 60 k-points, 420-point k-mesh for the density of states, spin-polarised): 6.4 min on 16 vCPUs (AMD EPYC)."]}}